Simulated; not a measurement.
{"formula": "Pd3Sb2S2", "space_group": "I2_13", "property": "orbital make-up of the electronic states", "method": {"name": "r²SCAN, with Löwdin's projections of the states", "program": "our DFT code", "known_error": "In our tests on 61 crystals, our DFT code and VASP agreed within 0.05 eV on a centre and 1 point on a share nine times in ten, but another choice of orbitals often changes a share by 10 to 60% of itself, and typically moves a centre by 0.1 eV, or by 0.3 for an early metal's d and 0.7 for a metal's p."}, "notes": ["Our DFT code projects the states on free atoms' orbitals, made orthogonal by Löwdin's method, and our own script averages over energy, so counts and shares are approximate.", "A shell's centre is the mean energy of the middle 80% of its filled states, over all its element's atoms, and its marks are the means around their 10% and 90% points. Its count includes its share of the bonds, so a formally empty shell has one too.", "Energies are from the Fermi level, and states are counted down to −12 eV, or −17 for Sb 5s, Sb 5p and S 3p. A shell may have gaps between its marks, so its centre is a mean and needn't be a level. Weight in a distant band can pull a mark far out, and the centre too.", "Densities of states are of both spins, and are converged to about 5%, except beside narrow peaks and in dips. Those at the Fermi level are averaged over about 0.1 eV, so beside a steep edge they take in its tail.", "The rest of the states lies in shells that aren't named, such as most elements' outer s, or in no orbital, as between the atoms. Most metals' empty p shells aren't projected on, so their neighbours' counts and shares take in part of that weight.", "These states are calculated without spin–orbit coupling, which would split Sb 5p."], "values": {"filled_shells": {"Pd 4d": {"electrons_per_atom": 9.1, "centre_eV": -3.68, "lower_mark_eV": -5.6, "upper_mark_eV": -1.8}, "Sb 5s": {"electrons_per_atom": 1.8, "centre_eV": -9.36, "lower_mark_eV": -10.6, "upper_mark_eV": -2.3}, "Sb 5p": {"electrons_per_atom": 3.0, "centre_eV": -3.57, "lower_mark_eV": -6.0, "upper_mark_eV": -0.7}, "S 3p": {"electrons_per_atom": 4.5, "centre_eV": -3.91, "lower_mark_eV": -6.2, "upper_mark_eV": -1.2}}, "states_at_the_fermi_level_per_eV_per_atom": 0.23, "mean_states_per_eV_per_atom_in_ranges_from_the_fermi_level": {"−1.5 to 0 eV": 0.44, "−0.3 to 0 eV": 0.25, "0 to 0.3 eV": 0.25, "0 to 1.5 eV": 0.48}, "shares_at_the_fermi_level_percent": {"Sb 5p": 42, "Pd 4d": 25, "S 3p": 20, "Sb 5s": 5, "the rest": 7}, "states_at_the_fermi_level_per_eV_per_atom_of_its_element": {"Pd 4d": 0.14, "Sb 5s": 0.044, "Sb 5p": 0.34, "S 3p": 0.17}}, "structure": {"cell": {"a": 8.246}, "sites": [["Pd", "12b", 0.2899, 0, 0.25], ["Sb", "8a", 0.0116, 0.0116, 0.0116], ["S", "8a", 0.2819, 0.2819, 0.2819]], "relaxed_in": "r²SCAN", "starting_structure": "a guess, made by putting other elements into another crystal's structure, and relaxing or resizing it with learned potentials"}, "ground_state": {"method": "r²SCAN", "program": "our DFT code", "energy_above_hull_meV_per_atom": 89, "magnetic_order": "none"}, "notes_on_the_results": {"notes": ["Within 1.5 eV of the Fermi level the density of states, per eV and atom and averaged over about 0.1 eV, is highest (0.85) at the lower end of that range. Within 1.5 eV of the Fermi level it is lowest (0.23) at the Fermi level."]}, "run_times": {"this_property": ["Our DFT code, r²SCAN single point with density of states (14 atoms, 6×6×6 k-mesh, 11×11×11 k-mesh for the density of states): 43 s on 16 vCPUs (AMD EPYC)."]}}